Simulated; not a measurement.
{"series": "Thermal ALD from Ni(EtCp)2 and Al(CH3CH(CH2)CH3)3", "what_changes": "the film or its face", "about": "These values are gathered from the members' own records, and the series may have further members that aren't given here. A pair of members is compared in the methods that have both. The methods disagree on it if two put it in opposite orders, each by more than any stated margin, and it's otherwise too close to tell if one is within that margin. Signs are counted likewise. A percentage is null where the mean size is within the margin. Agreement between methods doesn't show that they're right.", "quantities": [{"quantity": "the lowest temperature at which one dose of the precursor by itself leaves a C atom a nm² in broken ligands, in K", "methods_and_checks": ["Our own mean-field simulations of thermal ALD on one face of the film, every 25 °C from 50 to 650 °C, with rate constants from plane-wave DFT: rev-vdW-DF2's structures and vibrations, and each functional's single points. Doses are 10 Pa of the precursor for 2 s and 100 Pa of each co-reactant for 10 s. optB88-vdW is close kin to rev-vdW-DF2, and RPBE has no dispersion, which can give a molecule a false barrier to landing. The model has only the film's own surface and buries free carbon only where a quantity says so, so it can miss the decomposition that ends a real window. It assumes that by-products never return, so that an uphill cycle can run, that a dose of Si or B limits itself, and that just one layer of a compound film can react in a cycle, and mixes freely. It also assumes that H and a co-reactant's own species don't crowd the precursor's, though in DFT's layers they do. Many windows rest on that, so a note gives rev-vdW-DF2's value with shared crowding where it differs. Each cycle has its own list of steps, whose choice can change a carbon-bearing precursor's growth hundreds of times, and decide whether there is any. A full layer can jam, since a step's products need their whole size in it, which can give a false lack of growth. Growth can be very sensitive to those sizes: making one residue 7% smaller cut one cycle's a hundredfold, and giving fragments that differ only in H their own sizes, in place of one, moved some onsets by over 200 K, in several functionals alike. Growth counts as the film's where it's near its composition, the precursor doesn't go on depositing with its residues, and no one foreign solid stays favoured, with over one atom a nm² of its foreign elements on the face, through all the doses (in unlimited growth, the precursor's) of the last cycle, or of most of the last ones where they swing. One usually is after some dose, so a real film may be impure. Growth doesn't count as self-limited where a longer dose of the precursor, or of a co-reactant with Al or Zn, was found to raise the deposit steeply, to several layers. All four functionals put every checked deposition from a halide, a carbonyl or RuO4 too far uphill, by about half of its enthalpy's mean size, so a lack of growth, or etching, may be false even where they agree. This model missed our pass mark against published processes (70% of each outcome right, and temperatures within 50 K, better than guessing their median and 75% in order). So did an earlier version, whose cases guided its changes. It ran at its own doses, on flat faces, and is fitted to no case, but wasn't built blind to any. Growth counted, self-limited or not, at any temperature that the paper tried, unless one foreign solid stayed favoured. The figures are rev-vdW-DF2's. Its new cases are too few for a pass. Of 6 processes that grew the metal, it grew it in 3, but all of those are just old cases with one more dose. In 6 that grew an oxide or a nitride, it grew no metal, but nothing else either. For 7 precursors, its temperatures of decomposition were a mean 219 K from the published ones (42% of the absolute temperature; +162 K with its sign), or 120 K (23%; +40 K) if their carbon can become graphite, against 85 K for guessing their median. Many of the published ones are only upper bounds, and one is disputed. On the old cases, which are no test of the changes, it grew the metal in 19 of the 24 that did (RPBE in 4, and rev-vdW-DF2 in 2 if every adsorbate crowds every other), and wrongly in 3 of the 11 that didn't. It was off by 78 K (16%; +58 K) in 18 lowest reported temperatures of growth, against 47 K for guessing, and by 267 K (50%; +255 K) in 8 of decomposition, or 126 K (24%; +37 K) with graphite, against 86 K. Temperatures outside 50 to 650 °C count as those ends, and without graphite 9 of the 15 precursors didn't decompose below 650 °C. Most of the processes that grew the metal burn the ligands of Ru, Rh or Ir, and none confirms the model's growth from a chloride, or of a silicide or an aluminide. The model also missed our pass mark on published processes for Co, Cu, Ni, Pt, W and four nitrides, with no silicide or aluminide among them. They were listed beforehand, but the model was then changed after runs on closely related cycles, and a few weren't calculated. In rev-vdW-DF2 it grew the metal in 13 of 15 that did (7 if every adsorbate crowds every other, and 4 in RPBE), though two of those were only a Cu precursor's own decomposition. The count stayed at 13 until more of nitrogen's steps were added, which made it 14, but that came after these results had been seen, so the gain is no test. It grew the metal in just 2 of 12 more that had been set aside as poorer tests. It grew a conducting nitride in 2 of 10 that did, and only from 450 °C. Of 28 that gave an oxide, another nitride or nothing, it wrongly grew the conductor in 11 (4 with that crowding), and nothing in 14. With O₂ or O₃ as the only co-reactant, all 12 processes of Co, Cu, Ni and W really gave oxides, but it gave the metal in 7. It was off by a mean 122 K (23% of the absolute temperature; +89 K with its sign) in 11 lowest reported temperatures of growth, most of all on the nitrides, against 79 K for guessing their median. In 11 temperatures of decomposition, many only bounds and none on Cu or Ni, it was off by 264 K (51%; +264 K), or 135 K (26%; +84 K) with graphite, against 66 K. Those figures count as 650 °C the 2 that didn't grow below that, and the 7 that didn't decompose (1 with graphite)."], "members": [{"member": "NiAl(100)", "note": "Perhaps lower in rev-vdW-DF2, r²SCAN+rVV10, optB88-vdW and RPBE. The precursor's carbon has no sink in the model's main runs, so any that stays shuts the face, and limits the growth by assumption. A lack of deposition by the precursor alone, or a window's upper end, is therefore no sign that it's stable. In the other limit, if its carbon can also become graphite with no barrier, which may be too easy, the precursor alone first goes on depositing at 400 °C in rev-vdW-DF2. Only bare C atoms and chains become graphite, so any other fragments can jam the face, and delay that by over 100 K.", "rev-vdW-DF2": 323.0, "r²SCAN+rVV10": 323.0, "optB88-vdW": 323.0, "RPBE": 323.0}, {"member": "NiAl(110)", "note": "None up to 923 K in rev-vdW-DF2 and RPBE. Perhaps lower in r²SCAN+rVV10. Any metal from the precursor by itself grows at this compound face's rates, though it would soon cover the face, so such growth may be false. The precursor's carbon has no sink in the model's main runs, so any that stays shuts the face, and limits the growth by assumption. A lack of deposition by the precursor alone, or a window's upper end, is therefore no sign that it's stable. In the other limit, if its carbon can also become graphite with no barrier, which may be too easy, the precursor alone first goes on depositing at 225 °C in rev-vdW-DF2. Only bare C atoms and chains become graphite, so any other fragments can jam the face, and delay that by over 100 K.", "r²SCAN+rVV10": 323.0, "optB88-vdW": 498.0}, {"member": "Ni₂Al₃(10-11)", "note": "None up to 923 K in RPBE. Perhaps lower in rev-vdW-DF2 and optB88-vdW. The precursor's carbon has no sink in the model's main runs, so any that stays shuts the face, and limits the growth by assumption. A lack of deposition by the precursor alone, or a window's upper end, is therefore no sign that it's stable. In the other limit, if its carbon can also become graphite with no barrier, which may be too easy, the precursor alone first goes on depositing at 400 °C in rev-vdW-DF2. Only bare C atoms and chains become graphite, so any other fragments can jam the face, and delay that by over 100 K.", "rev-vdW-DF2": 323.0, "r²SCAN+rVV10": 348.0, "optB88-vdW": 323.0}], "agreement": {"margin": 25.0, "all methods but RPBE": {"on_each_member's_sign": {"agree": 3, "disagree": 0}, "on_each_pair's_order": {"agree": 0, "disagree": 0, "too_close_to_tell": 3}}, "all methods": {"on_each_member's_sign": {"agree": 3, "disagree": 0}, "on_each_pair's_order": {"agree": 0, "disagree": 0, "too_close_to_tell": 3}}, "optB88-vdW against r²SCAN+rVV10": {"on_each_member's_sign": {"agree": 3, "disagree": 0}, "on_each_pair's_order": {"agree": 0, "disagree": 0, "too_close_to_tell": 3}, "mean_difference": 50.0, "mean_absolute_difference_as_percent_of_the_mean_size": 20.1, "mean_absolute_difference_in_changes_between_members_as_percent_of_their_mean_size": null}, "rev-vdW-DF2 against r²SCAN+rVV10": {"on_each_member's_sign": {"agree": 2, "disagree": 0}, "on_each_pair's_order": {"agree": 0, "disagree": 0, "too_close_to_tell": 1}, "mean_difference": -12.5, "mean_absolute_difference_as_percent_of_the_mean_size": 3.7, "mean_absolute_difference_in_changes_between_members_as_percent_of_their_mean_size": null}}}, {"quantity": "the lowest temperature at which the precursor by itself goes on depositing if its carbon can also become graphite with no barrier, in K", "methods_and_checks": ["Our own mean-field simulations of thermal ALD on one face of the film, every 25 °C from 50 to 650 °C, with rate constants from plane-wave DFT: rev-vdW-DF2's structures and vibrations, and each functional's single points. Doses are 10 Pa of the precursor for 2 s and 100 Pa of each co-reactant for 10 s. optB88-vdW is close kin to rev-vdW-DF2, and RPBE has no dispersion, which can give a molecule a false barrier to landing. The model has only the film's own surface and buries free carbon only where a quantity says so, so it can miss the decomposition that ends a real window. It assumes that by-products never return, so that an uphill cycle can run, that a dose of Si or B limits itself, and that just one layer of a compound film can react in a cycle, and mixes freely. It also assumes that H and a co-reactant's own species don't crowd the precursor's, though in DFT's layers they do. Many windows rest on that, so a note gives rev-vdW-DF2's value with shared crowding where it differs. Each cycle has its own list of steps, whose choice can change a carbon-bearing precursor's growth hundreds of times, and decide whether there is any. A full layer can jam, since a step's products need their whole size in it, which can give a false lack of growth. Growth can be very sensitive to those sizes: making one residue 7% smaller cut one cycle's a hundredfold, and giving fragments that differ only in H their own sizes, in place of one, moved some onsets by over 200 K, in several functionals alike. Growth counts as the film's where it's near its composition, the precursor doesn't go on depositing with its residues, and no one foreign solid stays favoured, with over one atom a nm² of its foreign elements on the face, through all the doses (in unlimited growth, the precursor's) of the last cycle, or of most of the last ones where they swing. One usually is after some dose, so a real film may be impure. Growth doesn't count as self-limited where a longer dose of the precursor, or of a co-reactant with Al or Zn, was found to raise the deposit steeply, to several layers. All four functionals put every checked deposition from a halide, a carbonyl or RuO4 too far uphill, by about half of its enthalpy's mean size, so a lack of growth, or etching, may be false even where they agree. This model missed our pass mark against published processes (70% of each outcome right, and temperatures within 50 K, better than guessing their median and 75% in order). So did an earlier version, whose cases guided its changes. It ran at its own doses, on flat faces, and is fitted to no case, but wasn't built blind to any. Growth counted, self-limited or not, at any temperature that the paper tried, unless one foreign solid stayed favoured. The figures are rev-vdW-DF2's. Its new cases are too few for a pass. Of 6 processes that grew the metal, it grew it in 3, but all of those are just old cases with one more dose. In 6 that grew an oxide or a nitride, it grew no metal, but nothing else either. For 7 precursors, its temperatures of decomposition were a mean 219 K from the published ones (42% of the absolute temperature; +162 K with its sign), or 120 K (23%; +40 K) if their carbon can become graphite, against 85 K for guessing their median. Many of the published ones are only upper bounds, and one is disputed. On the old cases, which are no test of the changes, it grew the metal in 19 of the 24 that did (RPBE in 4, and rev-vdW-DF2 in 2 if every adsorbate crowds every other), and wrongly in 3 of the 11 that didn't. It was off by 78 K (16%; +58 K) in 18 lowest reported temperatures of growth, against 47 K for guessing, and by 267 K (50%; +255 K) in 8 of decomposition, or 126 K (24%; +37 K) with graphite, against 86 K. Temperatures outside 50 to 650 °C count as those ends, and without graphite 9 of the 15 precursors didn't decompose below 650 °C. Most of the processes that grew the metal burn the ligands of Ru, Rh or Ir, and none confirms the model's growth from a chloride, or of a silicide or an aluminide. The model also missed our pass mark on published processes for Co, Cu, Ni, Pt, W and four nitrides, with no silicide or aluminide among them. They were listed beforehand, but the model was then changed after runs on closely related cycles, and a few weren't calculated. In rev-vdW-DF2 it grew the metal in 13 of 15 that did (7 if every adsorbate crowds every other, and 4 in RPBE), though two of those were only a Cu precursor's own decomposition. The count stayed at 13 until more of nitrogen's steps were added, which made it 14, but that came after these results had been seen, so the gain is no test. It grew the metal in just 2 of 12 more that had been set aside as poorer tests. It grew a conducting nitride in 2 of 10 that did, and only from 450 °C. Of 28 that gave an oxide, another nitride or nothing, it wrongly grew the conductor in 11 (4 with that crowding), and nothing in 14. With O₂ or O₃ as the only co-reactant, all 12 processes of Co, Cu, Ni and W really gave oxides, but it gave the metal in 7. It was off by a mean 122 K (23% of the absolute temperature; +89 K with its sign) in 11 lowest reported temperatures of growth, most of all on the nitrides, against 79 K for guessing their median. In 11 temperatures of decomposition, many only bounds and none on Cu or Ni, it was off by 264 K (51%; +264 K), or 135 K (26%; +84 K) with graphite, against 66 K. Those figures count as 650 °C the 2 that didn't grow below that, and the 7 that didn't decompose (1 with graphite)."], "members": [{"member": "NiAl(100)", "note": "No temperature can be given in RPBE. With shared crowding, none. The precursor's carbon has no sink in the model's main runs, so any that stays shuts the face, and limits the growth by assumption. A lack of deposition by the precursor alone, or a window's upper end, is therefore no sign that it's stable. In the other limit, if its carbon can also become graphite with no barrier, which may be too easy, the precursor alone first goes on depositing at 400 °C in rev-vdW-DF2. Only bare C atoms and chains become graphite, so any other fragments can jam the face, and delay that by over 100 K.", "rev-vdW-DF2": 673.0, "r²SCAN+rVV10": 723.0, "optB88-vdW": 673.0}, {"member": "NiAl(110)", "note": "No temperature can be given in RPBE. Any metal from the precursor by itself grows at this compound face's rates, though it would soon cover the face, so such growth may be false. The precursor's carbon has no sink in the model's main runs, so any that stays shuts the face, and limits the growth by assumption. A lack of deposition by the precursor alone, or a window's upper end, is therefore no sign that it's stable. In the other limit, if its carbon can also become graphite with no barrier, which may be too easy, the precursor alone first goes on depositing at 225 °C in rev-vdW-DF2. Only bare C atoms and chains become graphite, so any other fragments can jam the face, and delay that by over 100 K.", "rev-vdW-DF2": 498.0, "r²SCAN+rVV10": 623.0, "optB88-vdW": 523.0}, {"member": "Ni₂Al₃(10-11)", "note": "No temperature can be given in RPBE. With shared crowding, none. The precursor's carbon has no sink in the model's main runs, so any that stays shuts the face, and limits the growth by assumption. A lack of deposition by the precursor alone, or a window's upper end, is therefore no sign that it's stable. In the other limit, if its carbon can also become graphite with no barrier, which may be too easy, the precursor alone first goes on depositing at 400 °C in rev-vdW-DF2. Only bare C atoms and chains become graphite, so any other fragments can jam the face, and delay that by over 100 K.", "rev-vdW-DF2": 673.0, "r²SCAN+rVV10": 723.0, "optB88-vdW": 673.0}], "agreement": {"margin": 25.0, "all methods": {"on_each_member's_sign": {"agree": 3, "disagree": 0}, "on_each_pair's_order": {"agree": 2, "disagree": 0, "too_close_to_tell": 1}}, "r²SCAN+rVV10 against rev-vdW-DF2": {"on_each_member's_sign": {"agree": 3, "disagree": 0}, "on_each_pair's_order": {"agree": 2, "disagree": 0, "too_close_to_tell": 1}, "mean_difference": 75.0, "mean_absolute_difference_as_percent_of_the_mean_size": 12.2, "mean_absolute_difference_in_changes_between_members_as_percent_of_their_mean_size": 42.9}, "optB88-vdW against rev-vdW-DF2": {"on_each_member's_sign": {"agree": 3, "disagree": 0}, "on_each_pair's_order": {"agree": 2, "disagree": 0, "too_close_to_tell": 1}, "mean_difference": 8.33, "mean_absolute_difference_as_percent_of_the_mean_size": 1.4, "mean_absolute_difference_in_changes_between_members_as_percent_of_their_mean_size": 14.3}}}, {"quantity": "the width of the film's window of self-limited growth up to 400 °C, in K (25 for each temperature in it)", "methods_and_checks": ["Our own mean-field simulations of thermal ALD on one face of the film, every 25 °C from 50 to 650 °C, with rate constants from plane-wave DFT: rev-vdW-DF2's structures and vibrations, and each functional's single points. Doses are 10 Pa of the precursor for 2 s and 100 Pa of each co-reactant for 10 s. optB88-vdW is close kin to rev-vdW-DF2, and RPBE has no dispersion, which can give a molecule a false barrier to landing. The model has only the film's own surface and buries free carbon only where a quantity says so, so it can miss the decomposition that ends a real window. It assumes that by-products never return, so that an uphill cycle can run, that a dose of Si or B limits itself, and that just one layer of a compound film can react in a cycle, and mixes freely. It also assumes that H and a co-reactant's own species don't crowd the precursor's, though in DFT's layers they do. Many windows rest on that, so a note gives rev-vdW-DF2's value with shared crowding where it differs. Each cycle has its own list of steps, whose choice can change a carbon-bearing precursor's growth hundreds of times, and decide whether there is any. A full layer can jam, since a step's products need their whole size in it, which can give a false lack of growth. Growth can be very sensitive to those sizes: making one residue 7% smaller cut one cycle's a hundredfold, and giving fragments that differ only in H their own sizes, in place of one, moved some onsets by over 200 K, in several functionals alike. Growth counts as the film's where it's near its composition, the precursor doesn't go on depositing with its residues, and no one foreign solid stays favoured, with over one atom a nm² of its foreign elements on the face, through all the doses (in unlimited growth, the precursor's) of the last cycle, or of most of the last ones where they swing. One usually is after some dose, so a real film may be impure. Growth doesn't count as self-limited where a longer dose of the precursor, or of a co-reactant with Al or Zn, was found to raise the deposit steeply, to several layers. All four functionals put every checked deposition from a halide, a carbonyl or RuO4 too far uphill, by about half of its enthalpy's mean size, so a lack of growth, or etching, may be false even where they agree. This model missed our pass mark against published processes (70% of each outcome right, and temperatures within 50 K, better than guessing their median and 75% in order). So did an earlier version, whose cases guided its changes. It ran at its own doses, on flat faces, and is fitted to no case, but wasn't built blind to any. Growth counted, self-limited or not, at any temperature that the paper tried, unless one foreign solid stayed favoured. The figures are rev-vdW-DF2's. Its new cases are too few for a pass. Of 6 processes that grew the metal, it grew it in 3, but all of those are just old cases with one more dose. In 6 that grew an oxide or a nitride, it grew no metal, but nothing else either. For 7 precursors, its temperatures of decomposition were a mean 219 K from the published ones (42% of the absolute temperature; +162 K with its sign), or 120 K (23%; +40 K) if their carbon can become graphite, against 85 K for guessing their median. Many of the published ones are only upper bounds, and one is disputed. On the old cases, which are no test of the changes, it grew the metal in 19 of the 24 that did (RPBE in 4, and rev-vdW-DF2 in 2 if every adsorbate crowds every other), and wrongly in 3 of the 11 that didn't. It was off by 78 K (16%; +58 K) in 18 lowest reported temperatures of growth, against 47 K for guessing, and by 267 K (50%; +255 K) in 8 of decomposition, or 126 K (24%; +37 K) with graphite, against 86 K. Temperatures outside 50 to 650 °C count as those ends, and without graphite 9 of the 15 precursors didn't decompose below 650 °C. Most of the processes that grew the metal burn the ligands of Ru, Rh or Ir, and none confirms the model's growth from a chloride, or of a silicide or an aluminide. The model also missed our pass mark on published processes for Co, Cu, Ni, Pt, W and four nitrides, with no silicide or aluminide among them. They were listed beforehand, but the model was then changed after runs on closely related cycles, and a few weren't calculated. In rev-vdW-DF2 it grew the metal in 13 of 15 that did (7 if every adsorbate crowds every other, and 4 in RPBE), though two of those were only a Cu precursor's own decomposition. The count stayed at 13 until more of nitrogen's steps were added, which made it 14, but that came after these results had been seen, so the gain is no test. It grew the metal in just 2 of 12 more that had been set aside as poorer tests. It grew a conducting nitride in 2 of 10 that did, and only from 450 °C. Of 28 that gave an oxide, another nitride or nothing, it wrongly grew the conductor in 11 (4 with that crowding), and nothing in 14. With O₂ or O₃ as the only co-reactant, all 12 processes of Co, Cu, Ni and W really gave oxides, but it gave the metal in 7. It was off by a mean 122 K (23% of the absolute temperature; +89 K with its sign) in 11 lowest reported temperatures of growth, most of all on the nitrides, against 79 K for guessing their median. In 11 temperatures of decomposition, many only bounds and none on Cu or Ni, it was off by 264 K (51%; +264 K), or 135 K (26%; +84 K) with graphite, against 66 K. Those figures count as 650 °C the 2 that didn't grow below that, and the 7 that didn't decompose (1 with graphite)."], "members": [{"member": "NiAl(100)", "note": "The precursor's carbon has no sink in the model's main runs, so any that stays shuts the face, and limits the growth by assumption. A lack of deposition by the precursor alone, or a window's upper end, is therefore no sign that it's stable. In the other limit, if its carbon can also become graphite with no barrier, which may be too easy, the precursor alone first goes on depositing at 400 °C in rev-vdW-DF2. Only bare C atoms and chains become graphite, so any other fragments can jam the face, and delay that by over 100 K.", "rev-vdW-DF2": 0.0, "r²SCAN+rVV10": 0.0, "optB88-vdW": 0.0, "RPBE": 0.0}, {"member": "NiAl(110)", "note": "Any metal from the precursor by itself grows at this compound face's rates, though it would soon cover the face, so such growth may be false. The precursor's carbon has no sink in the model's main runs, so any that stays shuts the face, and limits the growth by assumption. A lack of deposition by the precursor alone, or a window's upper end, is therefore no sign that it's stable. In the other limit, if its carbon can also become graphite with no barrier, which may be too easy, the precursor alone first goes on depositing at 225 °C in rev-vdW-DF2. Only bare C atoms and chains become graphite, so any other fragments can jam the face, and delay that by over 100 K.", "rev-vdW-DF2": 0.0, "r²SCAN+rVV10": 0.0, "optB88-vdW": 0.0, "RPBE": 0.0}, {"member": "Ni₂Al₃(10-11)", "note": "The precursor's carbon has no sink in the model's main runs, so any that stays shuts the face, and limits the growth by assumption. A lack of deposition by the precursor alone, or a window's upper end, is therefore no sign that it's stable. In the other limit, if its carbon can also become graphite with no barrier, which may be too easy, the precursor alone first goes on depositing at 400 °C in rev-vdW-DF2. Only bare C atoms and chains become graphite, so any other fragments can jam the face, and delay that by over 100 K.", "rev-vdW-DF2": 0.0, "r²SCAN+rVV10": 0.0, "optB88-vdW": 0.0, "RPBE": 0.0}], "agreement": {"margin": 25.0, "all methods but RPBE": {"on_each_member's_sign": {"agree": 0, "disagree": 0, "too_close_to_tell": 3}, "on_each_pair's_order": {"agree": 0, "disagree": 0, "too_close_to_tell": 3}}, "all methods": {"on_each_member's_sign": {"agree": 0, "disagree": 0, "too_close_to_tell": 3}, "on_each_pair's_order": {"agree": 0, "disagree": 0, "too_close_to_tell": 3}}, "r²SCAN+rVV10 against rev-vdW-DF2": {"on_each_member's_sign": {"agree": 0, "disagree": 0, "too_close_to_tell": 3}, "on_each_pair's_order": {"agree": 0, "disagree": 0, "too_close_to_tell": 3}, "mean_difference": 0.0, "mean_absolute_difference_as_percent_of_the_mean_size": null, "mean_absolute_difference_in_changes_between_members_as_percent_of_their_mean_size": null}, "optB88-vdW against rev-vdW-DF2": {"on_each_member's_sign": {"agree": 0, "disagree": 0, "too_close_to_tell": 3}, "on_each_pair's_order": {"agree": 0, "disagree": 0, "too_close_to_tell": 3}, "mean_difference": 0.0, "mean_absolute_difference_as_percent_of_the_mean_size": null, "mean_absolute_difference_in_changes_between_members_as_percent_of_their_mean_size": null}, "RPBE against rev-vdW-DF2": {"on_each_member's_sign": {"agree": 0, "disagree": 0, "too_close_to_tell": 3}, "on_each_pair's_order": {"agree": 0, "disagree": 0, "too_close_to_tell": 3}, "mean_difference": 0.0, "mean_absolute_difference_as_percent_of_the_mean_size": null, "mean_absolute_difference_in_changes_between_members_as_percent_of_their_mean_size": null}}}]}